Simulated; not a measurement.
{"series": "Pd clusters on bare C54-TiSi₂(001)", "what_changes": "the number of atoms", "about": "These values are gathered from the members' own records, and the series may have further members that aren't given here. A pair of members is compared in the methods that have both. The methods disagree on it if two put it in opposite orders, each by more than any stated margin, and it's otherwise too close to tell if one is within that margin. Signs are counted likewise. A percentage is null where the mean size is within the margin. Agreement between methods doesn't show that they're right.", "quantities": [{"quantity": "energy per atom over the bulk metal, in eV", "methods_and_checks": ["Slab DFT in our DFT code, on the lowest flat and heaped clusters that a search with learned potentials and DFT found. Each semilocal method relaxed those, and any hybrid's or VASP's values are single points. A positive binding is a gain. One that breaks or much stretches a bond of the slab counts as reacted, and is used only where no other was found, or where most clusters react. A cluster is heaped if an atom sits on top of others, or stands over 1.2 Å above one and clearly further from the slab, so an upright one counts. Any other is called flat, and can be tilted, puckered or even three-dimensional. Either may be a saddle. This method missed our own marks against measurements. In r²SCAN+rVV10, dimers' binding on metals had a median error of 47% (0.09 eV; always guessing the measured median gives 34%), too strong in 6 of 14, with the right sign in 10 of 11 changes over 0.1 eV. Lone atoms' binding, nearly all on metals, had a median error of 26% (0.53 eV; always guessing the measured median gives 15%), too strong in 21 of 26, with the right sign in 48 of 62 changes over 0.1 eV. Whether the flat cluster of six is the lower gave the observed wetting in 50 of 59 pairs, and wrongly said 'wets' in 9 and 'does not wet' in 0, while guessing that metals alone are wetted gets 50. No nitride, silica or passivated face was among these. The search can miss a form's lowest cluster, and the slab, its mesh or a sheet's cell can be too small. A search of twice the effort from another seed, on 25 random pairs whose surface mostly stays intact, ended over 0.1 eV lower for 8 of 129 structures and as much higher for 1 (by at most 1.2 eV, or 11% of that one's binding against free atoms). It found 6 forms that the first hadn't, and missed 3. With a denser mesh (and a metal one layer thicker) or a wider sheet, the binding per atom of 12 clusters of four against free atoms moved by at most 0.09 eV (2%). Heaped less flat moved by at most 0.11 eV (10% of its mean size), but for one case whose new search missed the lowest heap, by 2.0 eV."], "members": [{"member": "2 atoms", "note": "The surface reacts, and a lower structure may well have been missed.", "r²SCAN+rVV10": -0.94, "RPBE": -0.94, "PBEsol": -0.74}, {"member": "3 atoms", "note": "The surface reacts, and a lower structure may well have been missed.", "r²SCAN+rVV10": -0.85, "RPBE": -0.83, "PBEsol": -0.79}], "agreement": {"margin": 0.04, "all methods": {"on_each_member's_sign": {"agree": 2, "disagree": 0}, "on_each_pair's_order": {"agree": 0, "disagree": 1}}, "RPBE against r²SCAN+rVV10": {"on_each_member's_sign": {"agree": 2, "disagree": 0}, "on_each_pair's_order": {"agree": 1, "disagree": 0}, "mean_difference": 0.01, "mean_absolute_difference_as_percent_of_the_mean_size": 1.1, "mean_absolute_difference_in_changes_between_members_as_percent_of_their_mean_size": 22.2}, "PBEsol against r²SCAN+rVV10": {"on_each_member's_sign": {"agree": 2, "disagree": 0}, "on_each_pair's_order": {"agree": 0, "disagree": 1}, "mean_difference": 0.13, "mean_absolute_difference_as_percent_of_the_mean_size": 14.5, "mean_absolute_difference_in_changes_between_members_as_percent_of_their_mean_size": 155.6}}}]}